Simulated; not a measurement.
{"formula": "Fr4CrTe4", "space_group": "I-42m", "property": "relaxed structure and formation energy", "method": {"name": "r²SCAN+rVV10", "program": "dft", "known_error": "On compounds with a large volume per atom in our tests, it missed measured formation enthalpies by 0.06 eV per atom and volumes by 1.7% on average."}, "notes": ["DFT took every step of the relaxation. No distortion of lower symmetry was looked for, except any that an order of spins or orbitals brings, so the crystal may be unstable against one.", "The values with spin–orbit coupling rest on a further run, with no atom moved and the spins started along c. All the others leave it out.", "The hull is built from a list of measured and predicted phases of these elements, in the same method. Most of those were relaxed by a learned potential and then loosely by DFT, which in a few left the potential's cell as it was.", "Our list of phases has no other structure of this formula, so none was compared.", "Nearly all the compounds of Fr from which the hull is built are copies of like elements' compounds, so a missing competing phase is likelier than usual.", "Francium has no stable isotope, so this crystal is radioactive.", "Its gap is called direct or indirect in the zone of the magnetic cell, which is twice as large as the crystal's primitive cell and folds its bands.", "Without a U, the gap in r²SCAN+rVV10 of a compound with moments on an open d shell can be several times too narrow.", "With spin–orbit coupling a gap in r²SCAN+rVV10 is usually too narrow, so it needn't be nearer the real one than the gap without.", "r²SCAN+rVV10 can choose the wrong magnetic order, or give one to a crystal that really has none."], "caution": "Some of these results are doubtful; see the notes after them.", "structure": {"cell": {"a": 7.632, "c": 15.274}, "sites": [["Fr", "8i", 0.1942, 0.1942, 0.3565], ["Cr", "2a", 0, 0, 0], ["Te", "8i", 0.1913, 0.1913, 0.0987]], "relaxed_in": "r²SCAN+rVV10", "before_relaxation": {"source": "a guess, made by putting other elements into another crystal's structure, with its cell estimated from like compounds, by learned potentials and a fit to DFT's volumes", "space_group": "I-42m", "cell": {"a": 7.792, "c": 15.406}, "sites": [["Fr", "8i", 0.198, 0.198, 0.3622], ["Cr", "2a", 0, 0, 0], ["Te", "8i", 0.1894, 0.1894, 0.1028]]}}, "values": {"formation_energy_eV_per_atom": -0.9, "energy_above_hull_meV_per_atom": 63, "band_gap_eV": 0.9, "gap_is_direct": true, "least_direct_gap_eV": 0.9, "density_g_per_cm3": 5.43, "volume_Å3_per_atom": 49.43, "magnetic_order": "antiferromagnetic", "kind_of_order_is_decided_in_this_method": true, "net_moment_μB_per_formula_unit": 0.0, "formation_energy_with_spin_orbit_eV_per_atom": -0.903, "band_gap_with_spin_orbit_eV": 0.75, "dimensions_of_bonding": 3, "is_polar": false, "nearest_neighbours_Å": {"Cr–Te": 2.56, "Fr–Te": 3.9}, "neighbours": {"Fr": "6 Te at 3.90 to 4.00 Å and 1 Cr at 3.96 Å", "Cr": "4 Te at 2.56 Å [CrTe₄ tetrahedron]", "Te": "1 Cr at 2.56 Å and 6 Fr at 3.90 to 4.00 Å"}, "lowest_mixture_of_other_formulas": [{"formula": "Fr5Te3", "space_group": "I4/m", "share_of_atoms": 0.622, "formation_energy_eV_per_atom": -1.146, "structure_is_by_analogy": true}, {"formula": "FrCr5Te8", "space_group": "C2/m", "share_of_atoms": 0.311, "formation_energy_eV_per_atom": -0.582, "structure_is_by_analogy": true}, {"formula": "Fr2Te2", "space_group": "Pbam", "share_of_atoms": 0.067, "formation_energy_eV_per_atom": -1.03, "structure_is_by_analogy": true}], "energy_above_that_mixture_meV_per_atom": 63}, "notes_on_the_results": {"notes": ["The formation energy is relative to bcc Fr (a calculated form, as the solid has never been made), antiferromagnetic bcc Cr and trigonal Te.", "The relaxed crystal is itself among the listed phases, one built by analogy with a form of Cs₄CrTe₄.", "Its band edges weren't searched for again with spin–orbit coupling, so its gap with that may be too wide."]}, "run_times": {"relaxation_and_ground_state": ["r²SCAN+rVV10 single point, 5 runs (9 atoms): from 65 s (75 k-points, light settings) to 2.4 min (3×3×3 k-mesh, spin-polarised) on 4 vCPUs (Intel Xeon), summing to 8.2 min.", "r²SCAN+rVV10 single point, 4 runs (spin-polarised): from 26 s to 68 s (both of those: 18 atoms, 32 k-points, light settings) on 16 vCPUs, summing to 2.9 min.", "r²SCAN+rVV10 relaxation, 4 runs (spin-polarised): from 48 s (9 atoms, 128 k-points, 2 steps) to 4.2 min (18 atoms, 64 k-points, 2 steps) on 16 vCPUs, summing to 8.8 min.", "r²SCAN+rVV10 single point with band energies, 3 runs (18 atoms, spin-polarised): from 1.8 min (16 k-points, bands at 8 k-points) to 6.8 min (64 k-points, bands at 32 k-points) on 16 vCPUs (Intel Xeon), summing to 13 min.", "r²SCAN+rVV10+SOC single point with band energies (18 atoms, 16 k-points, bands at 8 k-points): 17 min on 16 vCPUs (Intel Xeon).", "Together these used 12 vCPU-hours."]}}